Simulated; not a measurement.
{"formula": "TlEu2Br6", "space_group": "P-31m", "property": "band gap", "method": {"name": "HSE06, without phonons or spin–orbit coupling", "program": "dft", "known_error": "In our tests HSE06 and r²SCAN disagreed on which magnets are half-metals, as on Co₂MnSi and Co₂FeSi, and we have no test of one spin's gap against measurement."}, "notes": ["HSE06 exaggerates a metal's splitting of the spins, and can make a half-metal of one that really has no such gap, or no moments.", "The calculation keeps the crystal's symmetry, so it could miss a gap that needs orbitals or charges to order, or atoms to pair.", "The remaining notes are on the crystal's structure and ground state.", "r²SCAN can make the volume of a compound of divalent Eu 5% too small."], "caution": "The crystal's structure or ground state is in some doubt; see the notes after the results.", "values": {"band_gap_eV": 0.0, "gap_of_one_spin_eV": 4.96}, "structure": {"cell": {"a": 7.595, "c": 6.727}, "sites": [["Tl", "1a", 0, 0, 0], ["Eu", "2d", "1/3", "2/3", 0.5], ["Br", "6k", 0.3666, 0, 0.256]], "relaxed_in": "r²SCAN+rVV10", "starting_structure": "a guess, made by putting other elements into another crystal's structure, and relaxing or resizing it with learned potentials"}, "ground_state": {"method": "r²SCAN+rVV10", "program": "dft", "energy_above_hull_meV_per_atom": 16, "band_gap_eV": 0.0, "band_gap_with_spin_orbit_eV": 0.0, "magnetic_order": "ferromagnetic"}, "notes_on_the_results": {"notes": ["It is a half-metal in HSE06: the minority spin has a gap of 4.96 eV, with the Fermi level about 1.0 eV above the gap's lower edge.", "In r²SCAN+rVV10 it is a half-metal too.", "The remaining notes are on the crystal's structure and ground state.", "r²SCAN puts europium's filled 4f states too high, which often closes a gap, and then makes its magnetic order unreliable. In that functional the crystal's electrons nearly fill whole bands, so the real one may well be a semiconductor.", "Spin–orbit coupling takes the ground state's density of states at the Fermi level from 0.96 to 0.58 per eV per atom. So large a change may come from a sharp peak, and is then unreliable.", "r²SCAN+rVV10 can choose the wrong magnetic order in a metal."]}, "run_times": {"this_property": ["HSE06 single point with band energies (9 atoms, 4×4×4 k-mesh, bands at 10 k-points, spin-polarised): 7.4 min on 16 vCPUs (Intel Xeon).", "HSE06 single point with band energies (9 atoms, 4×4×4 k-mesh, bands at 10 k-points, spin-polarised): 5.4 min on 32 vCPUs (Intel Xeon).", "PBEsol+U single point (9 atoms, 12 k-points, spin-polarised): 8 s on 4 vCPUs (Intel Xeon).", "PBEsol+U search for the lowest filling of the orbitals (9 atoms, 12 k-points, spin-polarised, light settings): 92 s on 4 vCPUs (Intel Xeon).", "PBEsol+U single point (9 atoms, 12 k-points, spin-polarised): 5 s on 4 vCPUs (Intel Xeon).", "Together these used 5.0 vCPU-hours."]}}